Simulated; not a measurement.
{"material": "R-3m Ba₃Nb₂O₈(0001) on R-3m Al₄C₃(0001)", "family": "junctions of semiconductors and insulators", "design": {"substrate": "Al4C3", "film": "Ba3Nb2O8", "fit": 1}, "method": "One abrupt interface between two stoichiometric slabs in vacuum, at 0 K, with the film strained to the substrate. The bulk runs that line the slabs up are on that build too, but HSE06's edges are from an earlier one, and keep the places that they have there against the middle of r²SCAN+rVV10's gap. Indices are on the axes of each space group's standard setting. Each crystal was relaxed beforehand in r²SCAN+rVV10 in VASP. The learned potential PET-MAD ranked its faces and endings, and with D3 chose the arrangement, and but for magnetic metals and some other magnets set the film's thinning and inner displacements and each slab's far face, which DFT holds as they are. On earlier builds of our DFT code (PAW, 480 eV, dipole correction), r²SCAN+rVV10 first relaxed up to 6 Å on each side of the interface, and the same atoms of each slab alone, for up to three pairs of endings. The values are those of the pair with the highest work of separation less the cost of its two cuts, which is the potential's less what the bare slabs gain in DFT. Band edges are those of the unstrained bulk crystals in HSE06, plus any spin–orbit shift, lined up by the atoms' potentials in each slab's middle, and followed to the interface along any field there. The spin–orbit shifts of Ba₃Nb₂O₈ are from r²SCAN in VASP.", "check_against_measurements": {"summary": "The valence offsets were compared with published measurements on 103 pairs, whatever face was measured, and the conduction offsets on 40, many of them derived from measured gaps. They were 0.91 and 0.93 eV off (root mean square). Half of the valence offsets were within 0.38 eV, but 19 missed by over 1 eV, and the worst by 3.9 eV. Sorted afterwards, those with a face that is said to be made neutral by a partly filled plane, or with a warning of a field, did no better than predicting no change, and those with a gap of over 6 eV were about 1.2 eV off. The work and the dipole are unchecked. About a fifth of the library was added after this comparison: most of its magnets, ordered alloys and semimetals, every crystal of over 24 atoms, and those with Pr, Nd or a noble gas.", "properties": {"valence offset": {"bar": "missed, with a mean error in a change of 0.92 eV, against a bar of 0.35 and 1.76 for predicting no change", "least_change_taken_as_resolved": "0.95 eV"}, "conduction offset": {"bar": "missed, with a mean error in a change of 0.70 eV, against a bar of 0.35 and 1.42 for predicting no change", "least_change_taken_as_resolved": "0.95 eV"}}}, "known_limit": "Our DFT code often warns that a k-mesh, which is shifted off Γ, lacks the crystal's symmetry. For 107 bulk crystals with that warning, the HSE06 gaps were within 0.1 eV of VASP's. Its effect on the slabs is untested.", "warnings": ["Nothing tests how far the two crystals would react in time, or whether this interface could be grown. Other faces, endings or oxygen contents can give very different values."], "caution": "Some of these results are doubtful; see the notes after them.", "substrate": {"formula": "Al4C3", "space_group": "R-3m", "lattice_lengths_A": [3.33, 3.33, 24.898], "face": "(0001)", "cells_in_the_ending": 1, "outer_planes_before_relaxing": "Al, C at 0.3 Å, Al at 2.2 Å", "on_the_relaxed_bare_face": "each element's outermost atom lies at a depth of 0.0 Å for Al and 0.2 Å for C", "hse06_gap_eV": 2.14, "r2scan_rvv10_gap_without_spin_orbit_coupling_eV": 1.68, "spin_orbit_coupling_included": false, "bare_ionisation_energy_eV": 4.64, "bare_electron_affinity_eV": 2.5}, "film": {"formula": "Ba3Nb2O8", "space_group": "R-3m", "lattice_lengths_A": [6.006, 6.006, 21.349], "face": "(0001)", "cells_in_the_ending": 1, "outer_planes_before_relaxing": "Ba, O₃ at 0.7 Å, Nb at 1.3 Å, O at 2.6 Å", "on_the_relaxed_bare_face": "each element's outermost atom lies at a depth of 0.0 Å for Ba, 0.6 Å for O and 1.3 Å for Nb", "note": "The lattice lengths are the unstrained crystal's, and the bare levels the strained film's.", "hse06_gap_eV": 6.19, "r2scan_rvv10_gap_without_spin_orbit_coupling_eV": 5.23, "spin_orbit_coupling_included": true, "bare_ionisation_energy_eV": 5.22, "bare_electron_affinity_eV": -0.97}, "fit": "1 cell of Ba₃Nb₂O₈(0001) on 3 of Al₄C₃(0001), with [11-20] along [10-10], in 28.8 Å² and 102 atoms; the film is strained by −4.0% and −4.0% in the plane and +3.1% along its normal", "values": {"valence_offset_eV": -3.47, "conduction_offset_eV": 0.58, "work_of_separation_J_per_m2": 0.65, "shortest_distance_across_A": 1.96, "interface_dipole_eV": -2.88, "alignment": "straddling (type I), with the lower conduction edge in Al₄C₃ and the higher valence edge in Al₄C₃"}, "standard_errors": {}, "definitions": {"valence_offset_eV": "The film's valence edge less the substrate's.", "conduction_offset_eV": "The film's conduction edge less the substrate's.", "work_of_separation_J_per_m2": "The energy to part the interface into two relaxed slabs, with the film still strained.", "shortest_distance_across_A": "The shortest distance between an atom of the substrate and one of the film.", "interface_dipole_eV": "How far joining raises the film's levels against the substrate's, from where a common vacuum level puts them."}, "search": ["the learned potential PET-MAD, with D3's dispersion, relaxed 32 placings, and has a work of separation of 0.66 J/m² for this one", "Al₄C₃ ends, before relaxing and in one cell of its face, in Al, C at 0.3 Å, Al at 2.2 Å", "Ba₃Nb₂O₈ ends, before relaxing and in one cell of its face, in Ba, O₃ at 0.7 Å, Nb at 1.3 Å, O at 2.6 Å"], "other_endings": [], "bonding": "shortest distance across 1.96 Å (O–Al, the film's atom first); contacts within 1.17 times their covalent radii and 0.7 Å of both atoms' shortest: O–Al 3.5 per nm² at 1.96 Å, Ba–C 6.9 per nm² at 3.04–3.38 Å, Ba–Al 6.9 per nm² at 3.08–3.36 Å", "structure": {"cell_A": [[0.0, 5.768, 0.0], [-4.996, -2.884, 0.0], [0.0, 0.0, 60.48]], "symbols": "Al C Al C Al C Al Al C Al C Al C Al Al C Al C Al C Al Al C Al C Al C Al Al C Al C Al C Al Al C Al C Al C Al Al C Al C Al C Al Al C Al C Al C Al Al C Al C Al C Al Ba O O O Nb O Ba O Nb O O O Ba Ba O O O Nb O Ba O Nb O O O Ba Ba O O O Nb O Ba O Nb O O O Ba", "substrate_atoms": 63, "positions_from_the_learned_potential_A": [[-3.33, 1.92, 7.39], [-3.33, -0.01, 7.63], [-3.33, -0.0, 9.57], [-3.33, 1.92, 10.58], [-1.66, 0.96, 11.56], [-1.67, 0.96, 13.47], [-3.33, 1.92, 13.81], [-1.67, 0.96, 15.62], [-3.33, 1.92, 15.96], [-3.33, 1.92, 17.87], [-1.67, 0.96, 18.87], [-1.67, 2.88, 19.86], [-1.67, 2.88, 21.77], [-1.67, 0.96, 22.11], [-0.0, 0.0, 23.92], [-1.67, 0.96, 24.26], [-1.68, 0.98, 26.17], [-3.33, 0.0, 27.16], [-3.43, 1.93, 28.15], [-3.38, 1.93, 30.09], [-0.0, 0.06, 30.66], [-0.0, 1.92, 7.39], [-0.0, 5.76, 7.63], [-4.99, 2.88, 9.57], [-0.0, 1.92, 10.58], [-3.33, 3.84, 11.56], [-3.33, -1.92, 13.47], [-0.0, 1.92, 13.81], [-3.33, -1.92, 15.62], [-5.0, -0.96, 15.96], [-5.0, -0.96, 17.87], [-3.33, -1.92, 18.87], [-3.33, -0.0, 19.86], [-3.33, -0.0, 21.77], [-3.33, -1.92, 22.11], [-1.67, 2.88, 23.92], [-3.33, -1.92, 24.26], [-3.31, 3.85, 26.17], [-0.0, 0.01, 27.12], [-4.96, -1.01, 28.15], [-0.0, 1.95, 30.09], [-1.72, 2.88, 30.05], [-1.67, 4.8, 7.39], [-1.67, 2.88, 7.63], [-1.66, 2.88, 9.57], [-1.67, 4.8, 10.58], [-4.99, 0.96, 11.56], [-0.0, 3.85, 13.47], [-1.67, -0.96, 13.81], [-0.0, 3.85, 15.62], [-1.67, -0.96, 15.96], [-1.67, -0.96, 17.87], [-0.0, 3.85, 18.87], [-0.0, -0.0, 19.86], [-0.0, -0.0, 21.77], [-0.0, 3.85, 22.11], [-3.33, 0.0, 23.92], [-5.0, 0.96, 24.26], [-0.01, 3.83, 26.17], [-1.67, 2.89, 27.2], [-1.6, -0.91, 28.15], [-1.62, 4.81, 30.08], [-3.28, -0.0, 30.21], [-2.05, 0.37, 53.09], [-2.03, 2.93, 52.45], [-4.28, -0.91, 52.49], [-4.82, 1.95, 52.49], [-3.71, 3.25, 51.8], [-2.07, 0.35, 50.6], [-0.36, 3.25, 50.33], [-3.77, 3.24, 49.94], [-2.05, 0.36, 48.73], [-3.75, 0.37, 48.06], [-1.2, 4.65, 48.06], [-1.19, 1.83, 48.06], [-3.71, 3.25, 47.38], [-0.38, 3.25, 45.87], [-0.34, 0.35, 45.18], [-2.89, 1.84, 45.19], [-2.91, -1.11, 45.19], [-2.05, 0.36, 44.5], [-0.38, 3.25, 43.26], [-3.71, 3.25, 42.95], [-2.05, 0.36, 42.65], [-0.38, 3.25, 41.4], [-2.08, 3.26, 40.72], [-4.53, -1.12, 40.72], [-4.52, 1.83, 40.72], [-2.05, 0.36, 40.04], [-3.71, 3.25, 38.53], [-3.67, 0.35, 37.85], [-1.23, 4.73, 37.85], [-1.24, 1.78, 37.85], [-0.37, 3.25, 37.17], [-4.2, -2.16, 35.72], [-2.0, 0.23, 35.67], [-0.39, 3.62, 35.35], [-3.69, 3.27, 33.95], [-0.01, 0.13, 32.58], [-2.49, 1.92, 33.79], [-2.81, -1.01, 33.42], [-0.36, 3.24, 32.84]], "relaxed_positions_A": [[-3.33, 1.92, 7.39], [-3.33, -0.01, 7.63], [-3.33, -0.0, 9.57], [-3.33, 1.92, 10.58], [-1.66, 0.96, 11.56], [-1.67, 0.96, 13.47], [-3.33, 1.92, 13.81], [-1.67, 0.96, 15.62], [-3.33, 1.92, 15.96], [-3.33, 1.92, 17.87], [-1.67, 0.96, 18.87], [-1.67, 2.88, 19.86], [-1.67, 2.88, 21.77], [-1.67, 0.96, 22.11], [0.0, 0.0, 23.92], [-1.67, 0.96, 24.26], [-1.67, 0.98, 26.18], [-3.33, -0.0, 27.16], [-3.42, 1.91, 28.17], [-3.37, 1.92, 30.11], [-0.01, 0.06, 30.66], [-0.0, 1.92, 7.39], [-0.0, 5.76, 7.63], [-4.99, 2.88, 9.57], [0.0, 1.92, 10.58], [-3.33, 3.84, 11.56], [-3.33, -1.92, 13.47], [0.0, 1.92, 13.81], [-3.33, -1.92, 15.62], [-5.0, -0.96, 15.96], [-5.0, -0.96, 17.87], [-3.33, -1.92, 18.87], [-3.33, 0.0, 19.86], [-3.33, 0.0, 21.77], [-3.33, -1.92, 22.11], [-1.67, 2.88, 23.92], [-3.33, -1.92, 24.26], [-3.31, 3.84, 26.18], [0.0, 0.0, 27.13], [-4.95, -1.02, 28.17], [0.01, 1.95, 30.1], [-1.71, 2.88, 30.05], [-1.67, 4.8, 7.39], [-1.67, 2.88, 7.63], [-1.66, 2.88, 9.57], [-1.67, 4.8, 10.58], [-4.99, 0.96, 11.56], [0.0, 3.85, 13.47], [-1.67, -0.96, 13.81], [0.0, 3.85, 15.62], [-1.67, -0.96, 15.96], [-1.67, -0.96, 17.87], [0.0, 3.85, 18.87], [0.0, 0.0, 19.86], [0.0, 0.0, 21.77], [0.0, 3.85, 22.11], [-3.33, 0.0, 23.92], [-5.0, 0.96, 24.26], [-0.0, 3.83, 26.17], [-1.66, 2.88, 27.2], [-1.61, -0.91, 28.16], [-1.62, 4.81, 30.08], [-3.27, -0.01, 30.26], [-2.04, 0.35, 53.06], [-2.01, 2.91, 52.42], [-4.26, -0.93, 52.46], [-4.8, 1.94, 52.47], [-3.7, 3.23, 51.78], [-2.06, 0.33, 50.57], [-0.35, 3.24, 50.3], [-3.76, 3.23, 49.92], [-2.03, 0.35, 48.71], [-3.74, 0.36, 48.03], [-1.19, 4.64, 48.03], [-1.17, 1.82, 48.03], [-3.7, 3.23, 47.35], [-0.37, 3.23, 45.84], [-0.33, 0.34, 45.16], [-2.88, 1.83, 45.16], [-2.9, -1.12, 45.16], [-2.04, 0.35, 44.48], [-0.37, 3.23, 43.23], [-3.7, 3.23, 42.93], [-2.04, 0.35, 42.62], [-0.37, 3.23, 41.38], [-2.07, 3.24, 40.69], [-4.52, -1.13, 40.7], [-4.5, 1.82, 40.7], [-2.03, 0.35, 40.01], [-3.7, 3.23, 38.51], [-3.66, 0.34, 37.82], [-1.21, 4.71, 37.83], [-1.23, 1.76, 37.83], [-0.36, 3.24, 37.13], [-4.21, -2.07, 35.74], [-2.01, 0.2, 35.64], [-0.35, 3.68, 35.33], [-3.73, 3.28, 33.96], [-0.05, 0.13, 32.62], [-2.5, 1.96, 33.84], [-2.85, -1.01, 33.39], [-0.42, 3.23, 32.82]], "largest_force_eV_per_A": 0.03}, "notes_on_the_results": {"warnings": [""]}, "run_times": ["structure search with the learned potential PET-MAD and D3 (102 atoms): 292 s on 16 vCPUs (AMD EPYC).", "r²SCAN+rVV10 potentials and edges of a bulk crystal in our DFT code, 2 runs (7 to 13 atoms): 5 to 6 s each on 16 vCPUs (AMD EPYC).", "HSE06 band edges of a bulk crystal in our DFT code, 2 runs (7 to 13 atoms): 11 to 17 s each on 16 vCPUs (AMD EPYC).", "r²SCAN+rVV10 relaxation of a slab in our DFT code, 3 runs (102 atoms): 744 to 1,307 s each on 16 vCPUs (AMD EPYC).", "r²SCAN+rVV10 single point of a slab in our DFT code (102 atoms): 148 s on 16 vCPUs (AMD EPYC).", "r²SCAN+rVV10 relaxation of a slab in our DFT code, 2 runs (39 to 63 atoms): 43 to 48 s each on 16 vCPUs (AMD EPYC).", "r²SCAN+rVV10 single point of a slab in our DFT code, 2 runs (39 to 63 atoms): 21 to 41 s each on 16 vCPUs (Intel Xeon).", "r²SCAN+rVV10 single point of a slab in our DFT code, 4 runs (39 to 102 atoms): 29 to 153 s each on 8 vCPUs (AMD EPYC, Intel Xeon).", "potentials and band edges of a bulk crystal in our DFT code, in r²SCAN+rVV10, 2 runs (7 to 13 atoms): 5 to 9 s each on 16 vCPUs (Intel Xeon).", "r²SCAN+rVV10 relaxation of a slab in our DFT code (102 atoms): 340 s on 16 vCPUs (Intel Xeon).", "HSE06 band edges of Al₄C₃, at listed points and over the zone, in our DFT code (7 atoms): 10 s on 16 vCPUs (AMD EPYC).", "HSE06 band edges of Ba₃Nb₂O₈, at listed points and over the zone, in our DFT code (13 atoms): 20 s on 16 vCPUs (AMD EPYC)."]}